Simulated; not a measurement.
{"series": "The (110) films of NiAl (CsCl type), with N on the upper face", "what_changes": "the thickness", "about": "These values are gathered from the members' own records, and the series may have further members that aren't given here. A pair of members is compared in the methods that have both. The methods disagree on it if two put it in opposite orders, each by more than any stated margin, and it's otherwise too close to tell if one is within that margin. Signs are counted likewise. A percentage is null where the mean size is within the margin. Agreement between methods doesn't show that they're right.", "quantities": [{"quantity": "the ballistic conductance per area along [001], in 1/(fΩ m²)", "methods_and_checks": ["Plane-wave DFT in VASP, for perfect, free-standing cuts through the crystal, relaxed in r²SCAN, and scaled to each other method's lattice. The cover has one atom in each repeat of the bare film, or 8.6 per nm². It's perfectly ordered, so it changes the bands but scatters nothing. Its atoms lie 2.9 Å apart, in rows that are 4.0 Å apart and run at 0° to [001] and 90° to [1-10]. Sizes are nominal. The ballistic conductance counts the open channels at 300 K, and isn't a resistivity. It hasn't been checked against measurements."], "members": [{"member": "0.61 nm, of Al3Ni3N", "note": "In r²SCAN the cover is unstable to its molecules at this coverage.", "r²SCAN": 0.677, "PBEsol": 0.692, "RPBE": 0.667}, {"member": "1.21 nm, of Al6Ni6N", "note": "In r²SCAN the cover is unstable to its molecules at this coverage.", "r²SCAN": 0.762, "PBEsol": 0.789, "RPBE": 0.764}, {"member": "1.82 nm, of Al9Ni9N", "note": "In r²SCAN the cover is unstable to its molecules at this coverage.", "r²SCAN": 0.772, "PBEsol": 0.764, "RPBE": 0.756}, {"member": "3.04 nm, of Al15Ni15N", "note": "In r²SCAN the cover is unstable to its molecules at this coverage.", "r²SCAN": 0.806, "PBEsol": 0.798, "RPBE": 0.785}], "agreement": {"margin": 0.03, "all methods": {"on_each_member's_sign": {"agree": 4, "disagree": 0}, "on_each_pair's_order": {"agree": 3, "disagree": 0, "too_close_to_tell": 3}}, "PBEsol against r²SCAN": {"on_each_member's_sign": {"agree": 4, "disagree": 0}, "on_each_pair's_order": {"agree": 4, "disagree": 0, "too_close_to_tell": 2}, "mean_difference": 0.0065, "mean_absolute_difference_as_percent_of_the_mean_size": 1.9, "mean_absolute_difference_in_changes_between_members_as_percent_of_their_mean_size": 32.2}, "RPBE against r²SCAN": {"on_each_member's_sign": {"agree": 4, "disagree": 0}, "on_each_pair's_order": {"agree": 3, "disagree": 0, "too_close_to_tell": 3}, "mean_difference": -0.0113, "mean_absolute_difference_as_percent_of_the_mean_size": 1.6, "mean_absolute_difference_in_changes_between_members_as_percent_of_their_mean_size": 18.9}}}, {"quantity": "the ballistic conductance per area along [1-10], in 1/(fΩ m²)", "methods_and_checks": ["Plane-wave DFT in VASP, for perfect, free-standing cuts through the crystal, relaxed in r²SCAN, and scaled to each other method's lattice. The cover has one atom in each repeat of the bare film, or 8.6 per nm². It's perfectly ordered, so it changes the bands but scatters nothing. Its atoms lie 2.9 Å apart, in rows that are 4.0 Å apart and run at 0° to [001] and 90° to [1-10]. Sizes are nominal. The ballistic conductance counts the open channels at 300 K, and isn't a resistivity. It hasn't been checked against measurements."], "members": [{"member": "0.61 nm, of Al3Ni3N", "note": "In r²SCAN the cover is unstable to its molecules at this coverage.", "r²SCAN": 0.495, "PBEsol": 0.493, "RPBE": 0.48}, {"member": "1.21 nm, of Al6Ni6N", "note": "In r²SCAN the cover is unstable to its molecules at this coverage.", "r²SCAN": 0.518, "PBEsol": 0.528, "RPBE": 0.517}, {"member": "1.82 nm, of Al9Ni9N", "note": "In r²SCAN the cover is unstable to its molecules at this coverage.", "r²SCAN": 0.555, "PBEsol": 0.565, "RPBE": 0.547}, {"member": "3.04 nm, of Al15Ni15N", "note": "In r²SCAN the cover is unstable to its molecules at this coverage.", "r²SCAN": 0.602, "PBEsol": 0.609, "RPBE": 0.59}], "agreement": {"margin": 0.03, "all methods": {"on_each_member's_sign": {"agree": 4, "disagree": 0}, "on_each_pair's_order": {"agree": 4, "disagree": 0, "too_close_to_tell": 2}}, "PBEsol against r²SCAN": {"on_each_member's_sign": {"agree": 4, "disagree": 0}, "on_each_pair's_order": {"agree": 5, "disagree": 0, "too_close_to_tell": 1}, "mean_difference": 0.00625, "mean_absolute_difference_as_percent_of_the_mean_size": 1.3, "mean_absolute_difference_in_changes_between_members_as_percent_of_their_mean_size": 10.9}, "RPBE against r²SCAN": {"on_each_member's_sign": {"agree": 4, "disagree": 0}, "on_each_pair's_order": {"agree": 4, "disagree": 0, "too_close_to_tell": 2}, "mean_difference": -0.009, "mean_absolute_difference_as_percent_of_the_mean_size": 1.7, "mean_absolute_difference_in_changes_between_members_as_percent_of_their_mean_size": 12.8}}}, {"quantity": "the adsorption energy over half a molecule, in eV", "methods_and_checks": ["Plane-wave DFT in VASP, for perfect, free-standing cuts through the crystal, relaxed in r²SCAN, and scaled to each other method's lattice. The cover has one atom in each repeat of the bare film, or 8.6 per nm². It's perfectly ordered, so it changes the bands but scatters nothing. Its atoms lie 2.9 Å apart, in rows that are 4.0 Å apart and run at 0° to [001] and 90° to [1-10]. Sizes are nominal. The ballistic conductance counts the open channels at 300 K, and isn't a resistivity. It hasn't been checked against measurements."], "members": [{"member": "0.61 nm, of Al3Ni3N", "note": "In r²SCAN the cover is unstable to its molecules at this coverage.", "r²SCAN": 0.32, "PBEsol": 0.32, "RPBE": 0.62}, {"member": "1.21 nm, of Al6Ni6N", "note": "In r²SCAN the cover is unstable to its molecules at this coverage.", "r²SCAN": 0.35, "PBEsol": 0.34, "RPBE": 0.65}, {"member": "1.82 nm, of Al9Ni9N", "note": "In r²SCAN the cover is unstable to its molecules at this coverage.", "r²SCAN": 0.35, "PBEsol": 0.34, "RPBE": 0.65}, {"member": "3.04 nm, of Al15Ni15N", "note": "In r²SCAN the cover is unstable to its molecules at this coverage.", "r²SCAN": 0.35, "PBEsol": 0.34, "RPBE": 0.65}], "agreement": {"margin": 0.03, "all methods": {"on_each_member's_sign": {"agree": 4, "disagree": 0}, "on_each_pair's_order": {"agree": 0, "disagree": 0, "too_close_to_tell": 6}}, "PBEsol against r²SCAN": {"on_each_member's_sign": {"agree": 4, "disagree": 0}, "on_each_pair's_order": {"agree": 0, "disagree": 0, "too_close_to_tell": 6}, "mean_difference": -0.0075, "mean_absolute_difference_as_percent_of_the_mean_size": 2.2, "mean_absolute_difference_in_changes_between_members_as_percent_of_their_mean_size": null}, "RPBE against r²SCAN": {"on_each_member's_sign": {"agree": 4, "disagree": 0}, "on_each_pair's_order": {"agree": 0, "disagree": 0, "too_close_to_tell": 6}, "mean_difference": 0.3, "mean_absolute_difference_as_percent_of_the_mean_size": 87.6, "mean_absolute_difference_in_changes_between_members_as_percent_of_their_mean_size": null}}}]}